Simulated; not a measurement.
{"series": "Diffusion of P in place of Si, with one Si vacancy, along interfaces of NiSi2 (fluorite)", "what_changes": "the liner or cap", "about": "These values are gathered from the members' own records, and the series may have further members that aren't given here. A pair of members is compared in the methods that have both. The methods disagree on it if two put it in opposite orders, each by more than any stated margin, and it's otherwise too close to tell if one is within that margin. Signs are counted likewise. A percentage is null where the mean size is within the margin. Agreement between methods doesn't show that they're right.", "quantities": [{"quantity": "migration barrier in the easiest direction, in eV", "methods_and_checks": ["r²SCAN forms and saddles in the DFT code, from a learned potential's search, with the other methods as single points on those structures, scaled to their own lattices. They're at 0 K, with one defect in a small periodic cell. Each migration barrier counts from the lowest state in its own cell, so an interface that binds the mover can have a higher one than the crystal and still carry more. A migration barrier leaves out the cost of forming the defect. Antisites weren't sought beside a guest, while one of the host's own defects stands for any small group that was found with that atom less or more. Guests weren't tried inside the liner or cap. This sort missed its lab check, of activation energies along wires' interfaces. Differences between liners or caps were off by 0.39 eV, or 128% of their measured size. Real liners and caps are often amorphous, and ours are crystals. "], "members": [{"member": "coincidence interface of Si-terminated NiSi2(111) with O-terminated α-quartz SiO2(0001)", "note": "At the interface a lone Si vacancy's lowest form has antisites in r²SCAN. Those weren't sought systematically beside the guest, so the pair may be only metastable, and its values don't compare with that vacancy's. The clean interface already has Ni on a site of the crystal's Si (4.9 Å from the plane). Sites here are named by their atoms in the clean cell. So a guest or vacancy in such an atom's place is really on the other sublattice, and its binding includes that antisite's removal, while the other element in its place restores the crystal's order.", "r²SCAN": 2.44, "PBEsol": 2.2, "RPBE": 2.09}, {"member": "coincidence interface of Si-terminated NiSi2(111) with Ti-terminated TiN(111)", "note": "For P in place of Si, with one Si vacancy, at the interface: its route along [-101] passes a form with an atom on another element's site, and such routes weren't sought systematically.", "r²SCAN": 2.11, "PBEsol": 1.99, "RPBE": 1.78}], "agreement": {"margin": 0.05, "all methods": {"on_each_member's_sign": {"agree": 2, "disagree": 0}, "on_each_pair's_order": {"agree": 1, "disagree": 0}}, "PBEsol against r²SCAN": {"on_each_member's_sign": {"agree": 2, "disagree": 0}, "on_each_pair's_order": {"agree": 1, "disagree": 0}, "mean_difference": -0.18, "mean_absolute_difference_as_percent_of_the_mean_size": 7.9, "mean_absolute_difference_in_changes_between_members_as_percent_of_their_mean_size": 36.4}, "RPBE against r²SCAN": {"on_each_member's_sign": {"agree": 2, "disagree": 0}, "on_each_pair's_order": {"agree": 1, "disagree": 0}, "mean_difference": -0.34, "mean_absolute_difference_as_percent_of_the_mean_size": 14.9, "mean_absolute_difference_in_changes_between_members_as_percent_of_their_mean_size": 6.1}}}, {"quantity": "segregation energy of the lowest state, in eV (negative where it's bound)", "methods_and_checks": ["r²SCAN forms and saddles in the DFT code, from a learned potential's search, with the other methods as single points on those structures, scaled to their own lattices. They're at 0 K, with one defect in a small periodic cell. Each migration barrier counts from the lowest state in its own cell, so an interface that binds the mover can have a higher one than the crystal and still carry more. A migration barrier leaves out the cost of forming the defect. Antisites weren't sought beside a guest, while one of the host's own defects stands for any small group that was found with that atom less or more. Guests weren't tried inside the liner or cap. This sort missed its lab check, of activation energies along wires' interfaces. Differences between liners or caps were off by 0.39 eV, or 128% of their measured size. Real liners and caps are often amorphous, and ours are crystals. "], "members": [{"member": "coincidence interface of Si-terminated NiSi2(111) with O-terminated α-quartz SiO2(0001)", "note": "At the interface a lone Si vacancy's lowest form has antisites in r²SCAN. Those weren't sought systematically beside the guest, so the pair may be only metastable, and its values don't compare with that vacancy's. The clean interface already has Ni on a site of the crystal's Si (4.9 Å from the plane). Sites here are named by their atoms in the clean cell. So a guest or vacancy in such an atom's place is really on the other sublattice, and its binding includes that antisite's removal, while the other element in its place restores the crystal's order.", "r²SCAN": -0.52, "PBEsol": -0.57, "RPBE": -0.73}, {"member": "coincidence interface of Si-terminated NiSi2(111) with Ti-terminated TiN(111)", "note": "For P in place of Si, with one Si vacancy, at the interface: its route along [-101] passes a form with an atom on another element's site, and such routes weren't sought systematically.", "r²SCAN": -0.67, "PBEsol": -0.65, "RPBE": -0.65}], "agreement": {"margin": 0.05, "all methods": {"on_each_member's_sign": {"agree": 2, "disagree": 0}, "on_each_pair's_order": {"agree": 0, "disagree": 1}}, "PBEsol against r²SCAN": {"on_each_member's_sign": {"agree": 2, "disagree": 0}, "on_each_pair's_order": {"agree": 1, "disagree": 0}, "mean_difference": -0.015, "mean_absolute_difference_as_percent_of_the_mean_size": 5.9, "mean_absolute_difference_in_changes_between_members_as_percent_of_their_mean_size": 46.7}, "RPBE against r²SCAN": {"on_each_member's_sign": {"agree": 2, "disagree": 0}, "on_each_pair's_order": {"agree": 0, "disagree": 1}, "mean_difference": -0.095, "mean_absolute_difference_as_percent_of_the_mean_size": 19.3, "mean_absolute_difference_in_changes_between_members_as_percent_of_their_mean_size": 153.3}}}, {"quantity": "migration barrier in the easiest direction less the perfect crystal's, in eV", "methods_and_checks": ["r²SCAN forms and saddles in the DFT code, from a learned potential's search, with the other methods as single points on those structures, scaled to their own lattices. They're at 0 K, with one defect in a small periodic cell. Each migration barrier counts from the lowest state in its own cell, so an interface that binds the mover can have a higher one than the crystal and still carry more. A migration barrier leaves out the cost of forming the defect. Antisites weren't sought beside a guest, while one of the host's own defects stands for any small group that was found with that atom less or more. Guests weren't tried inside the liner or cap. This sort missed its lab check, of activation energies along wires' interfaces. Differences between liners or caps were off by 0.39 eV, or 128% of their measured size. Real liners and caps are often amorphous, and ours are crystals. "], "members": [{"member": "coincidence interface of Si-terminated NiSi2(111) with O-terminated α-quartz SiO2(0001)", "note": "At the interface a lone Si vacancy's lowest form has antisites in r²SCAN. Those weren't sought systematically beside the guest, so the pair may be only metastable, and its values don't compare with that vacancy's. The clean interface already has Ni on a site of the crystal's Si (4.9 Å from the plane). Sites here are named by their atoms in the clean cell. So a guest or vacancy in such an atom's place is really on the other sublattice, and its binding includes that antisite's removal, while the other element in its place restores the crystal's order.", "r²SCAN": 0.97, "PBEsol": 0.88, "RPBE": 0.81}, {"member": "coincidence interface of Si-terminated NiSi2(111) with Ti-terminated TiN(111)", "note": "For P in place of Si, with one Si vacancy, at the interface: its route along [-101] passes a form with an atom on another element's site, and such routes weren't sought systematically.", "r²SCAN": 0.64, "PBEsol": 0.66, "RPBE": 0.5}], "agreement": {"margin": 0.05, "all methods": {"on_each_member's_sign": {"agree": 2, "disagree": 0}, "on_each_pair's_order": {"agree": 1, "disagree": 0}}, "PBEsol against r²SCAN": {"on_each_member's_sign": {"agree": 2, "disagree": 0}, "on_each_pair's_order": {"agree": 1, "disagree": 0}, "mean_difference": -0.035, "mean_absolute_difference_as_percent_of_the_mean_size": 6.8, "mean_absolute_difference_in_changes_between_members_as_percent_of_their_mean_size": 33.3}, "RPBE against r²SCAN": {"on_each_member's_sign": {"agree": 2, "disagree": 0}, "on_each_pair's_order": {"agree": 1, "disagree": 0}, "mean_difference": -0.15, "mean_absolute_difference_as_percent_of_the_mean_size": 18.6, "mean_absolute_difference_in_changes_between_members_as_percent_of_their_mean_size": 6.1}}}, {"quantity": "activation energy of that mover's dilute flux in the easiest direction less the perfect crystal's, in eV (with the segregation energy counted)", "methods_and_checks": ["r²SCAN forms and saddles in the DFT code, from a learned potential's search, with the other methods as single points on those structures, scaled to their own lattices. They're at 0 K, with one defect in a small periodic cell. Each migration barrier counts from the lowest state in its own cell, so an interface that binds the mover can have a higher one than the crystal and still carry more. A migration barrier leaves out the cost of forming the defect. Antisites weren't sought beside a guest, while one of the host's own defects stands for any small group that was found with that atom less or more. Guests weren't tried inside the liner or cap. This sort missed its lab check, of activation energies along wires' interfaces. Differences between liners or caps were off by 0.39 eV, or 128% of their measured size. Real liners and caps are often amorphous, and ours are crystals. "], "members": [{"member": "coincidence interface of Si-terminated NiSi2(111) with O-terminated α-quartz SiO2(0001)", "note": "At the interface a lone Si vacancy's lowest form has antisites in r²SCAN. Those weren't sought systematically beside the guest, so the pair may be only metastable, and its values don't compare with that vacancy's. The clean interface already has Ni on a site of the crystal's Si (4.9 Å from the plane). Sites here are named by their atoms in the clean cell. So a guest or vacancy in such an atom's place is really on the other sublattice, and its binding includes that antisite's removal, while the other element in its place restores the crystal's order.", "r²SCAN": 0.45, "PBEsol": 0.3, "RPBE": 0.08}, {"member": "coincidence interface of Si-terminated NiSi2(111) with Ti-terminated TiN(111)", "note": "For P in place of Si, with one Si vacancy, at the interface: its route along [-101] passes a form with an atom on another element's site, and such routes weren't sought systematically.", "r²SCAN": -0.03, "PBEsol": 0.01, "RPBE": -0.14}], "agreement": {"margin": 0.05, "all methods": {"on_each_member's_sign": {"agree": 1, "disagree": 0, "too_close_to_tell": 1}, "on_each_pair's_order": {"agree": 1, "disagree": 0}}, "PBEsol against r²SCAN": {"on_each_member's_sign": {"agree": 1, "disagree": 0, "too_close_to_tell": 1}, "on_each_pair's_order": {"agree": 1, "disagree": 0}, "mean_difference": -0.055, "mean_absolute_difference_as_percent_of_the_mean_size": 39.6, "mean_absolute_difference_in_changes_between_members_as_percent_of_their_mean_size": 39.6}, "RPBE against r²SCAN": {"on_each_member's_sign": {"agree": 1, "disagree": 0, "too_close_to_tell": 1}, "on_each_pair's_order": {"agree": 1, "disagree": 0}, "mean_difference": -0.24, "mean_absolute_difference_as_percent_of_the_mean_size": 100.0, "mean_absolute_difference_in_changes_between_members_as_percent_of_their_mean_size": 54.2}}}]}